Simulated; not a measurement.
{"material": "C2/c Y₂MoO₆(100) on I4₁/a BaWO₄(112)", "family": "junctions of semiconductors and insulators", "design": {"substrate": "BaWO4", "film": "Y2MoO6", "fit": 1}, "method": "One abrupt interface between two stoichiometric slabs in vacuum, at 0 K, with the film strained to the substrate. Indices are on the axes of each space group's standard setting. Each crystal was relaxed beforehand in r²SCAN+rVV10 in VASP. The learned potential PET-MAD ranked its faces and endings, and with D3 chose the arrangement, and but for magnetic metals and some other magnets set the film's thinning and inner displacements and each slab's far face, which DFT holds as they are. r²SCAN+rVV10 in our DFT code (PAW, 480 eV, dipole correction) relaxed up to 6 Å on each side of the interface, and the same atoms of each slab alone, for up to three pairs of endings. The values are those of the pair with the highest work of separation less the cost of its two cuts, which is the potential's less what the bare slabs gain in DFT. Band edges are those of the unstrained bulk crystals in HSE06, plus any spin–orbit shift from r²SCAN in VASP, lined up by the atoms' potentials in each slab's middle, and followed to the interface along any field there.", "check_against_measurements": {"summary": "The valence offsets were compared with published measurements on 103 pairs, whatever face was measured, and the conduction offsets on 40, many of them derived from measured gaps. They were 0.91 and 0.93 eV off (root mean square). Half of the valence offsets were within 0.38 eV, but 19 missed by over 1 eV, and the worst by 3.9 eV. Sorted afterwards, those with a face that is said to be made neutral by a partly filled plane, or with a warning of a field, did no better than predicting no change, and those with a gap of over 6 eV were about 1.2 eV off. The work and the dipole are unchecked. About a fifth of the library was added after this comparison: most of its magnets, ordered alloys and semimetals, every crystal of over 24 atoms, and those with Pr, Nd or a noble gas.", "properties": {"valence offset": {"bar": "missed, with a mean error in a change of 0.92 eV, against a bar of 0.35 and 1.76 for predicting no change", "least_change_taken_as_resolved": "0.95 eV"}, "conduction offset": {"bar": "missed, with a mean error in a change of 0.70 eV, against a bar of 0.35 and 1.42 for predicting no change", "least_change_taken_as_resolved": "0.95 eV"}}}, "known_limit": "Our DFT code often warns that a k-mesh, which is shifted off Γ, lacks the crystal's symmetry. For 107 bulk crystals with that warning, the HSE06 gaps were within 0.1 eV of VASP's. Its effect on the slabs is untested.", "warnings": ["Only those faces of Y₂MoO₆ that have small cells were tried, so it may have one of lower energy.", "Nothing tests how far the two crystals would react in time, or whether this interface could be grown. Other faces, endings or oxygen contents can give very different values."], "caution": "Some of these results are doubtful; see the notes after them.", "substrate": {"formula": "BaWO4", "space_group": "I4_1/a", "lattice_lengths_A": [5.609, 5.609, 12.56], "face": "(112)", "cells_in_the_ending": 1, "outer_planes_before_relaxing": "O, O₂ at 1.0 Å, Ba₂W₂O at 1.7 Å, O at 1.9 Å (the cut goes through a plane of O₂, and leaves it partly filled, with O)", "on_the_relaxed_bare_face": "each element's outermost atom lies at a depth of 0.0 Å for O, 1.7 Å for W and 1.7 Å for Ba", "hse06_gap_eV": 6.22, "r2scan_rvv10_gap_without_spin_orbit_coupling_eV": 5.19, "spin_orbit_coupling_included": true, "bare_ionisation_energy_eV": 8.18, "bare_electron_affinity_eV": 1.96}, "film": {"formula": "Y2MoO6", "space_group": "C2/c", "lattice_lengths_A": [16.307, 10.98, 5.335], "face": "(100)", "cells_in_the_ending": 1, "outer_planes_before_relaxing": "O₄, Y₂Mo₂ at 1.1 Å, O₄ at 2.1 Å, O₄ at 2.5 Å", "on_the_relaxed_bare_face": "each element's outermost atom lies at a depth of 0.0 Å for O, 1.1 Å for Mo and 1.3 Å for Y", "note": "The lattice lengths are the unstrained crystal's, and the bare levels the strained film's.", "hse06_gap_eV": 3.33, "r2scan_rvv10_gap_without_spin_orbit_coupling_eV": 2.3, "spin_orbit_coupling_included": true, "bare_ionisation_energy_eV": 6.97, "bare_electron_affinity_eV": 3.64}, "fit": "2 cells of Y₂MoO₆(100) on 2 of BaWO₄(112), with [001] along [1-31], in 117.8 Å² and 360 atoms; the film is strained by +4.0% and −3.2% in the plane and −0.1% along its normal", "values": {"valence_offset_eV": 1.33, "conduction_offset_eV": -1.56, "work_of_separation_J_per_m2": 1.03, "shortest_distance_across_A": 1.99, "interface_dipole_eV": 0.13, "alignment": "straddling (type I), with the lower conduction edge in Y₂MoO₆ and the higher valence edge in Y₂MoO₆"}, "standard_errors": {}, "definitions": {"valence_offset_eV": "The film's valence edge less the substrate's.", "conduction_offset_eV": "The film's conduction edge less the substrate's.", "work_of_separation_J_per_m2": "The energy to part the interface into two relaxed slabs, with the film still strained.", "shortest_distance_across_A": "The shortest distance between an atom of the substrate and one of the film.", "interface_dipole_eV": "How far joining raises the film's levels against the substrate's, from where a common vacuum level puts them."}, "search": ["the learned potential PET-MAD, with D3's dispersion, relaxed 32 placings, and has a work of separation of 1.05 J/m² for this one", "BaWO₄ ends, before relaxing and in one cell of its face, in O, O₂ at 1.0 Å, Ba₂W₂O at 1.7 Å, O at 1.9 Å (the cut goes through a plane of O₂, and leaves it partly filled, with O)", "Y₂MoO₆ ends, before relaxing and in one cell of its face, in O₄, Y₂Mo₂ at 1.1 Å, O₄ at 2.1 Å, O₄ at 2.5 Å"], "other_endings": [], "bonding": "shortest distance across 1.99 Å (O–W, the film's atom first); contacts within 1.17 times their covalent radii and 0.7 Å of both atoms' shortest: O–W 0.8 per nm² at 1.99 Å, Y–O 5.1 per nm² at 2.27–2.52 Å, O–Ba 5.9 per nm² at 2.60–2.96 Å", "structure": {"cell_A": [[7.428, 7.932, 0.0], [-7.428, 7.932, 0.0], [0.0, 0.0, 57.6]], "symbols": "O O O O Ba Ba W W O O O O O O O O Ba Ba W W O O O O O O O O Ba Ba W W O O O O O O O O Ba Ba W W O O O O O O O O Ba Ba W W O O O O O O O O Ba Ba W W O O O O O O O O Ba Ba W W O O O O O O O O Ba Ba W W O O O O O O O O Ba Ba W W O O O O O O O O Ba Ba W W O O O O O O O O Ba Ba W W O O O O O O O O Ba Ba W W O O O O O O O O Y Y Mo Mo O O O O O O O O Y Y Y Y O O O O O O O O Mo Mo Y Y O O O O O O O O Y Y Mo Mo O O O O O O O O Y Y Y Y O O O O O O O O Mo Mo Y Y O O O O O O O O Y Y Mo Mo O O O O O O O O Y Y Y Y O O O O O O O O Mo Mo Y Y O O O O O O O O Y Y Mo Mo O O O O O O O O Y Y Y Y O O O O O O O O Mo Mo Y Y O O O O O O O O Y Y Mo Mo O O O O O O O O Y Y Y Y O O O O O O O O Mo Mo Y Y O O O O O O O O Y Y Mo Mo O O O O O O O O Y Y Y Y O O O O O O O O Mo Mo Y Y O O O O", "substrate_atoms": 144, "positions_from_the_learned_potential_A": [[0.77, 6.3, 7.08], [4.79, 6.53, 7.87], [-4.75, 8.49, 8.1], [-2.08, 9.42, 8.41], [0.52, 1.81, 8.82], [-3.07, 11.98, 8.75], [0.54, 5.86, 8.72], [-3.17, 8.0, 8.7], [-0.49, 12.3, 8.78], [2.14, 5.38, 9.4], [-0.09, 15.23, 9.61], [-4.67, 10.4, 10.35], [4.19, 7.62, 10.46], [-0.43, 10.44, 11.22], [-2.62, 12.31, 11.39], [0.03, 5.34, 11.89], [2.67, 5.97, 12.05], [-1.05, 7.89, 12.09], [-4.74, 9.93, 12.07], [-1.04, 11.87, 12.09], [-5.81, 8.51, 12.22], [-3.15, 9.51, 12.76], [2.04, 3.41, 12.97], [4.87, 6.36, 13.71], [-1.13, 11.49, 13.83], [1.7, 6.51, 14.56], [-0.53, 8.34, 14.77], [-5.29, 9.36, 15.26], [-2.64, 9.92, 15.44], [1.07, 3.97, 15.44], [4.79, 5.95, 15.44], [-6.35, 7.93, 15.44], [3.72, 4.53, 15.63], [-1.03, 13.47, 16.11], [4.16, 7.37, 16.32], [-0.44, 10.32, 17.06], [0.99, 7.52, 17.18], [-3.61, 10.48, 17.92], [1.59, 4.38, 18.13], [4.26, 5.39, 18.61], [-0.52, 13.88, 18.8], [-4.24, 7.93, 18.8], [-0.52, 9.92, 18.8], [3.19, 3.97, 18.8], [-1.59, 8.49, 18.99], [1.08, 1.57, 19.47], [-1.15, 11.34, 19.68], [1.68, 6.36, 20.41], [3.11, 3.56, 20.53], [5.94, 6.51, 21.27], [-3.71, 8.38, 21.53], [-1.1, 9.37, 22.09], [1.59, 2.01, 22.17], [-2.12, 11.94, 22.16], [1.59, 5.95, 22.15], [-2.12, 7.9, 22.18], [0.55, 4.51, 22.22], [3.2, 5.56, 22.81], [0.9, 7.34, 23.02], [-4.1, 9.48, 24.43], [5.18, 7.52, 23.83], [0.15, 2.72, 24.38], [-1.75, 12.76, 24.78], [1.39, 5.19, 25.05], [3.58, 6.33, 25.69], [-0.11, 0.3, 25.31], [-4.13, 9.46, 26.18], [-0.25, 12.17, 25.5], [-5.23, 7.99, 26.81], [-2.72, 8.22, 26.68], [-3.06, 10.76, 26.82], [-0.48, 12.06, 27.28], [0.77, 14.23, 7.08], [-2.64, 6.53, 7.87], [2.68, 8.49, 8.1], [5.35, 9.42, 8.41], [0.52, 9.74, 8.82], [-3.07, 4.05, 8.75], [0.54, 13.79, 8.72], [4.26, 8.0, 8.7], [-0.49, 4.37, 8.78], [2.14, 13.31, 9.4], [-0.09, 7.3, 9.61], [2.76, 10.4, 10.35], [-3.24, 7.62, 10.46], [-0.43, 2.5, 11.22], [-2.62, 4.38, 11.39], [0.03, 13.27, 11.89], [-4.76, 5.97, 12.05], [6.38, 7.89, 12.09], [2.68, 9.93, 12.07], [-1.04, 3.93, 12.09], [1.62, 8.51, 12.22], [4.28, 9.51, 12.76], [2.04, 11.34, 12.97], [-2.55, 6.36, 13.71], [-1.13, 3.56, 13.83], [-5.73, 6.51, 14.56], [6.9, 8.34, 14.77], [2.14, 9.36, 15.26], [4.79, 9.92, 15.44], [1.07, 11.9, 15.44], [-2.64, 5.95, 15.44], [1.07, 7.93, 15.44], [-3.7, 4.53, 15.63], [-1.03, 5.54, 16.11], [-3.27, 7.37, 16.32], [-0.44, 2.39, 17.06], [-6.44, 7.52, 17.18], [3.82, 10.48, 17.92], [1.59, 12.31, 18.13], [-3.17, 5.39, 18.61], [-0.52, 5.95, 18.8], [3.19, 7.93, 18.8], [-0.52, 1.98, 18.8], [3.19, 11.9, 18.8], [5.84, 8.49, 18.99], [1.08, 9.51, 19.47], [-1.15, 3.41, 19.68], [-5.75, 6.36, 20.41], [3.11, 11.49, 20.53], [-1.49, 6.51, 21.27], [3.68, 8.4, 21.5], [-1.08, 1.43, 21.97], [1.55, 9.93, 22.24], [-2.06, 3.99, 22.29], [1.6, 13.91, 22.15], [5.29, 7.94, 22.11], [0.55, 12.48, 22.37], [-4.2, 5.67, 22.78], [-6.47, 7.42, 22.99], [3.38, 11.08, 23.98], [-2.16, 7.37, 23.87], [0.16, 10.61, 24.75], [-1.26, 4.73, 25.42], [0.98, 13.43, 25.25], [-3.77, 5.89, 25.54], [-0.15, 7.97, 25.54], [3.38, 10.15, 25.51], [0.32, 3.95, 25.67], [2.39, 8.71, 25.18], [5.03, 9.61, 25.66], [2.75, 11.32, 26.76], [1.69, 2.55, 26.43], [2.32, 7.46, 50.45], [1.04, 4.75, 50.52], [-0.39, 7.79, 50.39], [4.94, 5.94, 50.39], [-2.37, 7.78, 49.21], [-2.59, 11.88, 49.21], [1.05, 7.71, 49.35], [1.07, 3.48, 49.41], [1.29, 9.41, 48.63], [2.66, 3.8, 48.54], [-0.62, 11.55, 48.36], [-2.69, 9.8, 48.42], [1.18, 6.33, 48.14], [-0.19, 3.78, 48.09], [-0.96, 7.75, 47.74], [4.84, 5.44, 47.8], [-4.35, 9.59, 46.79], [-0.82, 9.83, 46.85], [-0.75, 5.73, 46.89], [2.98, 5.7, 46.81], [3.18, 3.7, 45.72], [1.1, 9.84, 45.7], [1.03, 5.16, 45.56], [2.46, 7.6, 45.59], [-0.88, 11.78, 45.45], [-2.47, 9.52, 45.42], [4.78, 6.15, 45.22], [-0.39, 7.62, 45.21], [1.43, 3.79, 44.46], [1.19, 8.01, 44.42], [-2.6, 11.41, 44.17], [-2.71, 7.66, 44.24], [2.77, 4.17, 43.27], [1.57, 9.39, 43.27], [0.17, 3.92, 43.18], [1.28, 6.7, 43.18], [-3.36, 9.6, 42.73], [-0.75, 10.79, 42.73], [-2.24, 13.33, 42.65], [-1.04, 8.1, 42.64], [3.13, 6.07, 41.74], [-0.48, 5.86, 41.67], [-4.62, 9.73, 41.45], [-0.66, 9.47, 41.5], [3.18, 3.4, 40.7], [0.92, 9.86, 40.7], [1.42, 5.71, 40.49], [2.98, 7.98, 40.52], [-4.23, 8.37, 40.34], [-1.92, 9.9, 40.32], [4.77, 5.85, 40.21], [-0.57, 7.64, 40.24], [1.35, 7.65, 39.06], [1.12, 3.97, 39.12], [-2.55, 11.85, 39.11], [-2.41, 7.71, 39.06], [1.42, 9.74, 37.97], [3.04, 3.98, 37.93], [-0.73, 11.19, 37.84], [-3.04, 9.65, 37.86], [1.05, 5.92, 37.69], [3.2, 7.61, 37.65], [-0.71, 8.22, 37.48], [1.55, 1.76, 37.47], [-0.34, 9.83, 36.73], [-4.3, 10.08, 36.68], [-0.66, 5.55, 36.43], [2.94, 5.76, 36.51], [0.99, 10.2, 35.53], [-3.92, 11.46, 35.53], [-1.6, 9.96, 35.45], [-4.21, 8.77, 35.44], [2.29, 7.7, 34.99], [1.19, 4.92, 35.0], [-0.3, 7.46, 34.91], [4.61, 6.2, 34.9], [-2.36, 8.14, 34.0], [-2.25, 11.9, 33.93], [1.03, 7.83, 33.71], [1.28, 3.61, 33.76], [1.38, 9.43, 32.96], [2.85, 4.01, 32.98], [-4.08, 7.76, 32.75], [-2.5, 10.04, 32.76], [1.43, 6.47, 32.62], [-0.0, 4.02, 32.61], [-0.73, 7.91, 32.47], [5.09, 5.73, 32.47], [-4.13, 9.73, 31.32], [-0.61, 10.0, 31.41], [-0.61, 5.92, 31.41], [3.23, 5.84, 31.31], [3.34, 3.84, 30.27], [-2.44, 6.03, 30.32], [1.23, 5.3, 30.12], [2.62, 7.74, 30.07], [-0.62, 11.86, 30.02], [-2.27, 9.7, 29.83], [1.31, 2.3, 29.47], [-0.3, 7.62, 29.69], [1.62, 4.04, 28.92], [1.25, 8.1, 28.9], [-2.4, 11.65, 28.82], [-2.48, 7.7, 28.9], [2.95, 4.63, 27.92], [-2.51, 5.56, 27.82], [0.31, 4.28, 27.64], [1.4, 6.93, 27.61], [-1.39, 3.5, 50.45], [4.76, 8.72, 50.52], [3.32, 11.75, 50.39], [1.23, 1.97, 50.39], [1.35, 11.75, 49.21], [-6.3, 7.91, 49.21], [-2.66, 3.74, 49.35], [4.78, 7.45, 49.41], [-2.43, 5.44, 48.63], [6.38, 7.76, 48.54], [-4.33, 7.59, 48.36], [1.02, 13.77, 48.42], [4.9, 10.3, 48.14], [3.53, 7.75, 48.09], [2.75, 11.72, 47.74], [1.13, 1.48, 47.8], [-0.63, 13.56, 46.79], [-4.54, 5.87, 46.85], [2.97, 9.7, 46.89], [-0.73, 1.74, 46.81], [6.89, 7.67, 45.72], [-2.62, 5.87, 45.7], [4.74, 9.12, 45.56], [-1.26, 3.64, 45.59], [-4.6, 7.82, 45.45], [1.24, 13.49, 45.42], [1.07, 2.19, 45.22], [3.32, 11.59, 45.21], [5.15, 7.76, 44.46], [-2.53, 4.05, 44.42], [-6.31, 7.45, 44.17], [1.0, 11.62, 44.24], [6.48, 8.13, 43.27], [-2.14, 5.42, 43.27], [3.89, 7.89, 43.18], [-2.44, 2.73, 43.18], [0.36, 13.57, 42.73], [-4.46, 6.82, 42.73], [-5.95, 9.36, 42.65], [2.67, 12.06, 42.64], [-0.59, 2.11, 41.74], [3.24, 9.83, 41.67], [-0.9, 13.69, 41.45], [-4.37, 5.51, 41.5], [6.89, 7.37, 40.7], [-2.8, 5.9, 40.7], [5.13, 9.67, 40.49], [-0.73, 4.01, 40.52], [-0.52, 12.33, 40.34], [1.8, 13.86, 40.32], [1.05, 1.89, 40.21], [3.14, 11.61, 40.24], [-2.37, 3.69, 39.06], [4.83, 7.94, 39.12], [-6.27, 7.88, 39.11], [1.31, 11.67, 39.06], [-2.3, 5.77, 37.97], [6.76, 7.94, 37.93], [-4.44, 7.22, 37.84], [0.67, 13.62, 37.86], [4.76, 9.88, 37.69], [-0.52, 3.65, 37.65], [3.01, 12.19, 37.48], [5.26, 5.73, 37.47], [-4.06, 5.86, 36.73], [-0.59, 14.05, 36.68], [3.05, 9.51, 36.43], [-0.77, 1.79, 36.51], [-2.72, 6.24, 35.53], [-0.21, 15.42, 35.53], [-5.32, 5.99, 35.45], [-0.5, 12.74, 35.44], [-1.42, 3.74, 34.99], [4.9, 8.89, 35.0], [3.41, 11.43, 34.91], [0.89, 2.23, 34.9], [1.35, 12.11, 34.0], [-5.97, 7.93, 33.93], [-2.68, 3.86, 33.71], [4.99, 7.57, 33.76], [-2.35, 5.48, 32.99], [6.57, 7.98, 33.0], [-0.36, 11.73, 32.77], [1.2, 14.0, 32.75], [-2.28, 2.51, 32.6], [3.72, 7.97, 32.58], [2.98, 11.86, 32.45], [1.37, 1.79, 32.46], [-0.42, 13.66, 31.3], [-4.36, 6.0, 31.4], [3.15, 9.87, 31.36], [-0.49, 1.9, 31.28], [7.08, 7.85, 30.31], [1.32, 9.93, 30.21], [4.96, 9.2, 30.1], [-1.02, 3.87, 30.18], [-4.36, 7.95, 29.97], [1.45, 13.65, 29.72], [4.99, 6.15, 29.63], [3.47, 11.62, 29.69], [5.27, 7.82, 28.96], [-2.36, 4.14, 28.95], [-6.16, 7.73, 28.86], [1.28, 11.6, 28.8], [6.63, 7.68, 27.75], [0.85, 9.46, 27.78], [4.01, 8.03, 27.78], [-1.98, 2.85, 27.91]], "relaxed_positions_A": [[0.77, 6.3, 7.08], [4.79, 6.53, 7.87], [-4.75, 8.49, 8.1], [-2.08, 9.42, 8.41], [0.52, 1.81, 8.82], [-3.07, 11.98, 8.75], [0.54, 5.86, 8.72], [-3.17, 8.0, 8.7], [-0.49, 12.3, 8.78], [2.14, 5.38, 9.4], [-0.09, 15.23, 9.61], [-4.67, 10.4, 10.35], [4.19, 7.62, 10.46], [-0.43, 10.44, 11.22], [-2.62, 12.31, 11.39], [0.03, 5.34, 11.89], [2.67, 5.97, 12.05], [-1.05, 7.89, 12.09], [-4.74, 9.93, 12.07], [-1.04, 11.87, 12.09], [-5.81, 8.51, 12.22], [-3.15, 9.51, 12.76], [2.04, 3.41, 12.97], [4.87, 6.36, 13.71], [-1.13, 11.49, 13.83], [1.7, 6.51, 14.56], [-0.53, 8.34, 14.77], [-5.29, 9.36, 15.26], [-2.64, 9.92, 15.44], [1.07, 3.97, 15.44], [4.79, 5.95, 15.44], [-6.35, 7.93, 15.44], [3.72, 4.53, 15.63], [-1.03, 13.47, 16.11], [4.16, 7.37, 16.32], [-0.44, 10.32, 17.06], [0.99, 7.52, 17.18], [-3.61, 10.48, 17.92], [1.59, 4.38, 18.13], [4.26, 5.39, 18.61], [-0.52, 13.88, 18.8], [-4.24, 7.93, 18.8], [-0.52, 9.92, 18.8], [3.19, 3.97, 18.8], [-1.59, 8.49, 18.99], [1.08, 1.57, 19.47], [-1.15, 11.34, 19.68], [1.68, 6.36, 20.41], [3.11, 3.56, 20.53], [5.94, 6.51, 21.27], [-3.71, 8.38, 21.53], [-1.09, 9.36, 22.08], [1.59, 2.01, 22.17], [-2.12, 11.94, 22.15], [1.59, 5.95, 22.15], [-2.12, 7.9, 22.18], [0.55, 4.51, 22.22], [3.2, 5.56, 22.81], [0.89, 7.34, 23.03], [-4.1, 9.49, 24.42], [5.17, 7.54, 23.83], [0.16, 2.72, 24.39], [-1.74, 12.76, 24.77], [1.38, 5.19, 25.05], [3.59, 6.31, 25.69], [-0.11, 0.29, 25.3], [-4.13, 9.47, 26.18], [-0.24, 12.17, 25.49], [-5.23, 7.99, 26.8], [-2.72, 8.22, 26.67], [-3.04, 10.77, 26.8], [-0.48, 12.07, 27.27], [0.77, 14.23, 7.08], [-2.64, 6.53, 7.87], [2.68, 8.49, 8.1], [5.35, 9.42, 8.41], [0.52, 9.74, 8.82], [-3.07, 4.05, 8.75], [0.54, 13.79, 8.72], [4.26, 8.0, 8.7], [-0.49, 4.37, 8.78], [2.14, 13.31, 9.4], [-0.09, 7.3, 9.61], [2.76, 10.4, 10.35], [-3.24, 7.62, 10.46], [-0.43, 2.5, 11.22], [-2.62, 4.38, 11.39], [0.03, 13.27, 11.89], [-4.76, 5.97, 12.05], [6.38, 7.89, 12.09], [2.68, 9.93, 12.07], [-1.04, 3.93, 12.09], [1.62, 8.51, 12.22], [4.28, 9.51, 12.76], [2.04, 11.34, 12.97], [-2.55, 6.36, 13.71], [-1.13, 3.56, 13.83], [-5.73, 6.51, 14.56], [6.9, 8.34, 14.77], [2.14, 9.36, 15.26], [4.79, 9.92, 15.44], [1.07, 11.9, 15.44], [-2.64, 5.95, 15.44], [1.07, 7.93, 15.44], [-3.7, 4.53, 15.63], [-1.03, 5.54, 16.11], [-3.27, 7.37, 16.32], [-0.44, 2.39, 17.06], [-6.44, 7.52, 17.18], [3.82, 10.48, 17.92], [1.59, 12.31, 18.13], [-3.17, 5.39, 18.61], [-0.52, 5.95, 18.8], [3.19, 7.93, 18.8], [-0.52, 1.98, 18.8], [3.19, 11.9, 18.8], [5.84, 8.49, 18.99], [1.08, 9.51, 19.47], [-1.15, 3.41, 19.68], [-5.75, 6.36, 20.41], [3.11, 11.49, 20.53], [-1.49, 6.51, 21.27], [3.68, 8.41, 21.5], [-1.08, 1.43, 21.97], [1.55, 9.93, 22.24], [-2.06, 3.99, 22.28], [1.6, 13.91, 22.15], [5.29, 7.94, 22.12], [0.55, 12.48, 22.37], [-4.2, 5.66, 22.77], [-6.48, 7.42, 22.99], [3.38, 11.08, 23.98], [-2.17, 7.38, 23.87], [0.17, 10.61, 24.75], [-1.26, 4.75, 25.41], [0.99, 13.43, 25.23], [-3.77, 5.91, 25.52], [-0.15, 7.96, 25.53], [3.39, 10.16, 25.51], [0.3, 3.96, 25.68], [2.4, 8.7, 25.19], [5.04, 9.63, 25.68], [2.75, 11.31, 26.77], [1.7, 2.55, 26.46], [2.33, 7.46, 50.43], [1.05, 4.75, 50.51], [-0.39, 7.78, 50.37], [4.94, 5.94, 50.37], [-2.37, 7.78, 49.19], [-2.59, 11.88, 49.2], [1.05, 7.7, 49.33], [1.07, 3.47, 49.4], [1.29, 9.4, 48.61], [2.67, 3.79, 48.53], [-0.61, 11.55, 48.34], [-2.69, 9.8, 48.4], [1.19, 6.33, 48.13], [-0.19, 3.78, 48.07], [-0.96, 7.75, 47.72], [4.84, 5.44, 47.78], [-4.34, 9.59, 46.77], [-0.82, 9.83, 46.83], [-0.74, 5.73, 46.87], [2.98, 5.7, 46.8], [3.18, 3.7, 45.7], [1.1, 9.84, 45.68], [1.03, 5.15, 45.54], [2.46, 7.6, 45.57], [-0.88, 11.78, 45.44], [-2.47, 9.52, 45.4], [4.79, 6.15, 45.2], [-0.39, 7.62, 45.19], [1.44, 3.79, 44.45], [1.19, 8.01, 44.4], [-2.59, 11.41, 44.15], [-2.71, 7.65, 44.23], [2.77, 4.16, 43.25], [1.57, 9.38, 43.25], [0.18, 3.92, 43.17], [1.28, 6.7, 43.16], [-3.35, 9.6, 42.71], [-0.74, 10.78, 42.72], [-2.23, 13.32, 42.63], [-1.04, 8.09, 42.62], [3.13, 6.07, 41.72], [-0.47, 5.86, 41.65], [-4.61, 9.72, 41.43], [-0.65, 9.47, 41.48], [3.18, 3.4, 40.68], [0.92, 9.86, 40.69], [1.42, 5.7, 40.47], [2.99, 7.97, 40.51], [-4.23, 8.36, 40.32], [-1.92, 9.89, 40.3], [4.77, 5.85, 40.19], [-0.57, 7.64, 40.23], [1.35, 7.65, 39.04], [1.12, 3.97, 39.1], [-2.55, 11.84, 39.1], [-2.4, 7.7, 39.05], [1.42, 9.73, 37.95], [3.04, 3.97, 37.92], [-0.73, 11.18, 37.82], [-3.04, 9.65, 37.84], [1.05, 5.91, 37.67], [3.2, 7.61, 37.64], [-0.7, 8.22, 37.46], [1.55, 1.76, 37.45], [-0.34, 9.82, 36.71], [-4.3, 10.08, 36.66], [-0.66, 5.54, 36.42], [2.94, 5.75, 36.49], [0.99, 10.2, 35.52], [-3.92, 11.45, 35.52], [-1.6, 9.95, 35.43], [-4.21, 8.76, 35.42], [2.3, 7.7, 34.97], [1.19, 4.92, 34.98], [-0.3, 7.46, 34.89], [4.61, 6.19, 34.89], [-2.36, 8.14, 33.99], [-2.25, 11.89, 33.92], [1.04, 7.83, 33.7], [1.28, 3.6, 33.75], [1.39, 9.43, 32.94], [2.86, 4.0, 32.96], [-4.08, 7.76, 32.74], [-2.5, 10.04, 32.75], [1.43, 6.46, 32.61], [-0.0, 4.02, 32.6], [-0.72, 7.91, 32.45], [5.09, 5.73, 32.46], [-4.13, 9.72, 31.31], [-0.62, 9.99, 31.4], [-0.61, 5.91, 31.4], [3.24, 5.83, 31.29], [3.34, 3.83, 30.26], [-2.44, 6.01, 30.3], [1.23, 5.3, 30.11], [2.61, 7.74, 30.07], [-0.61, 11.85, 30.01], [-2.27, 9.69, 29.82], [1.32, 2.31, 29.47], [-0.3, 7.61, 29.68], [1.63, 4.04, 28.91], [1.25, 8.11, 28.9], [-2.4, 11.64, 28.81], [-2.48, 7.69, 28.88], [2.96, 4.63, 27.92], [-2.52, 5.56, 27.81], [0.3, 4.28, 27.64], [1.42, 6.95, 27.61], [-1.39, 3.49, 50.43], [4.76, 8.71, 50.51], [3.33, 11.75, 50.37], [1.23, 1.97, 50.37], [1.35, 11.74, 49.19], [-6.3, 7.91, 49.2], [-2.66, 3.74, 49.33], [4.79, 7.44, 49.4], [-2.42, 5.44, 48.61], [6.38, 7.76, 48.53], [-4.33, 7.58, 48.34], [1.02, 13.77, 48.4], [4.9, 10.29, 48.13], [3.53, 7.74, 48.07], [2.76, 11.71, 47.72], [1.13, 1.47, 47.78], [-0.63, 13.55, 46.77], [-4.53, 5.86, 46.83], [2.97, 9.69, 46.87], [-0.73, 1.73, 46.8], [6.9, 7.66, 45.7], [-2.61, 5.87, 45.68], [4.75, 9.12, 45.54], [-1.25, 3.63, 45.57], [-4.59, 7.81, 45.44], [1.25, 13.49, 45.4], [1.07, 2.18, 45.2], [3.33, 11.59, 45.19], [5.15, 7.75, 44.45], [-2.52, 4.04, 44.4], [-6.31, 7.44, 44.15], [1.01, 11.62, 44.23], [6.48, 8.13, 43.25], [-2.14, 5.42, 43.25], [3.89, 7.88, 43.17], [-2.43, 2.73, 43.16], [0.36, 13.56, 42.71], [-4.46, 6.82, 42.72], [-5.95, 9.36, 42.63], [2.67, 12.06, 42.62], [-0.58, 2.1, 41.72], [3.24, 9.83, 41.65], [-0.9, 13.69, 41.43], [-4.37, 5.5, 41.48], [6.89, 7.37, 40.68], [-2.79, 5.89, 40.69], [5.13, 9.67, 40.47], [-0.73, 4.01, 40.51], [-0.51, 12.33, 40.32], [1.8, 13.86, 40.3], [1.06, 1.88, 40.19], [3.14, 11.6, 40.23], [-2.37, 3.68, 39.04], [4.84, 7.93, 39.1], [-6.26, 7.88, 39.1], [1.31, 11.67, 39.05], [-2.29, 5.77, 37.95], [6.76, 7.94, 37.92], [-4.44, 7.22, 37.82], [0.68, 13.61, 37.84], [4.77, 9.88, 37.67], [-0.51, 3.64, 37.64], [3.01, 12.18, 37.46], [5.26, 5.72, 37.45], [-4.06, 5.86, 36.71], [-0.59, 14.04, 36.66], [3.06, 9.51, 36.42], [-0.77, 1.79, 36.49], [-2.72, 6.23, 35.52], [-0.2, 15.42, 35.52], [-5.31, 5.98, 35.43], [-0.5, 12.73, 35.42], [-1.42, 3.73, 34.97], [4.91, 8.88, 34.98], [3.42, 11.42, 34.89], [0.9, 2.23, 34.89], [1.35, 12.1, 33.99], [-5.96, 7.93, 33.92], [-2.68, 3.86, 33.7], [5.0, 7.57, 33.75], [-2.34, 5.48, 32.98], [6.57, 7.96, 32.98], [-0.36, 11.73, 32.76], [1.21, 14.0, 32.74], [-2.28, 2.5, 32.6], [3.72, 7.97, 32.57], [2.99, 11.86, 32.44], [1.37, 1.79, 32.45], [-0.42, 13.66, 31.29], [-4.36, 6.0, 31.38], [3.15, 9.87, 31.34], [-0.48, 1.9, 31.26], [7.08, 7.85, 30.3], [1.32, 9.92, 30.19], [4.97, 9.2, 30.1], [-1.02, 3.87, 30.19], [-4.36, 7.94, 29.96], [1.45, 13.64, 29.71], [4.99, 6.15, 29.62], [3.47, 11.62, 29.68], [5.28, 7.82, 28.95], [-2.36, 4.15, 28.94], [-6.16, 7.72, 28.85], [1.27, 11.6, 28.79], [6.63, 7.67, 27.75], [0.81, 9.46, 27.78], [4.01, 8.04, 27.78], [-1.95, 2.86, 27.92]], "largest_force_eV_per_A": 0.059}, "notes_on_the_results": {"warnings": ["BaWO₄'s bare levels, and so the dipole, are those of its partly filled plane, and may be far from a real surface's. So may the line-up, where the crystals hardly bond.", "The joined cell has rearranged, moving an atom of O in BaWO₄ by 2.2 Å, and another search could end elsewhere."]}, "run_times": ["structure search with the learned potential PET-MAD and D3 (360 atoms): 1,286 s on 16 vCPUs (AMD EPYC).", "r²SCAN+rVV10 potentials and edges of a bulk crystal in our DFT code, 2 runs (12 to 36 atoms): 6 to 29 s each on 16 vCPUs (AMD EPYC, Intel Xeon).", "HSE06 band edges of a bulk crystal in our DFT code (12 atoms): 25 s on 16 vCPUs (Intel Xeon).", "HSE06 band edges of a bulk crystal in our DFT code (36 atoms): 14 s on 60 vCPUs (AMD EPYC).", "r²SCAN+rVV10 relaxation of a slab in our DFT code, 3 runs (144 to 360 atoms): 159 to 1,098 s each on 16 vCPUs (Intel Xeon).", "r²SCAN+rVV10 single point of a slab in our DFT code, 3 runs (144 to 360 atoms): 54 to 475 s each on 16 vCPUs (Intel Xeon)."]}